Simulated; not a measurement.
{"formula": "Cs3LuSb2O6", "space_group": "P-3m1", "property": "orbital make-up of the electronic states", "method": {"name": "r²SCAN, with Löwdin's projections of the states", "program": "our DFT code", "known_error": "In our tests on 61 crystals, our DFT code and VASP agreed within 0.05 eV on a centre and 1 point on a share nine times in ten, but another choice of orbitals often changes a share by 10 to 60% of itself, and typically moves a centre by 0.1 eV, or by 0.3 for an early metal's d and 0.7 for a metal's p."}, "notes": ["Our DFT code projects the states on free atoms' orbitals, made orthogonal by Löwdin's method, and our own script averages over energy, so counts and shares are approximate.", "A shell's centre is the mean energy of the middle 80% of its filled states, over all its element's atoms, and its marks are the means around their 10% and 90% points. Its count includes its share of the bonds, so a formally empty shell has one too.", "What a shell has below the lowest energy that is counted, as in the 2s bands of N, O and F, is left out, so its count can be short.", "Energies are from the valence-band top, and states are counted down to −12 eV, or −17 for Cs 5p and Sb 5s. A shell may have gaps between its marks, so its centre is a mean and needn't be a level. Weight in a distant band can pull a mark far out, and the centre too.", "The shares of the highest filled and the lowest empty state are means over any states that are degenerate with them. Those within 0.3 eV can differ, since a flatter band nearby can outweigh that state.", "The empty d shell of Cs isn't projected on, so the other atoms' shares take in part of that weight.", "The d shell of Lu is wide enough to take in part of the neighbours' states, so its weight in the filled states can be too high.", "r²SCAN puts Lu's filled 4f levels too high, so their centre is too shallow, and their share of the highest filled states can be too high.", "These states are calculated without spin–orbit coupling, which would split Cs 5p, Lu 4f and Sb 5p.", "The remaining notes are on the crystal's structure and ground state.", "The gap in r²SCAN is typically 20 to 30% too narrow, by our tests."], "caution": "Some of these results are doubtful; see the notes after them.", "values": {"filled_shells": {"Cs 5p": {"electrons_per_atom": 5.9, "centre_eV": -7.45, "lower_mark_eV": -8.2, "upper_mark_eV": -6.3}, "Lu 5d": {"electrons_per_atom": 1.3, "centre_eV": -3.0, "lower_mark_eV": -6.8, "upper_mark_eV": -1.2}, "Lu 4f": {"electrons_per_atom": 14.0, "centre_eV": -2.48, "lower_mark_eV": -2.7, "upper_mark_eV": -2.0}, "Sb 5s": {"electrons_per_atom": 1.3, "centre_eV": -6.66, "lower_mark_eV": -8.2, "upper_mark_eV": -0.7}, "Sb 5p": {"electrons_per_atom": 1.8, "centre_eV": -3.21, "lower_mark_eV": -5.5, "upper_mark_eV": -0.8}, "O 2p": {"electrons_per_atom": 5.1, "centre_eV": -2.18, "lower_mark_eV": -5.1, "upper_mark_eV": -0.9}}, "shares_within_0.3_eV_of_the_valence_band_top_percent": {"O 2p": 65, "Sb 5p": 13, "Sb 5s": 11, "Lu 4f": 4, "Lu 5d": 1, "the rest": 6}, "shares_within_0.3_eV_of_the_conduction_band_bottom_percent": {"Sb 5p": 39, "O 2p": 13, "Lu 5d": 1, "Sb 5s": 1, "the rest": 46}, "shares_of_the_highest_filled_state_percent": {"O 2p": 63, "Sb 5p": 15, "Sb 5s": 14, "Lu 4f": 4, "the rest": 5}, "shares_of_the_lowest_empty_state_percent": {"Sb 5p": 46, "O 2p": 13, "the rest": 41}}, "structure": {"cell": {"a": 6.206, "c": 7.861}, "sites": [["Cs", "1a", 0, 0, 0], ["Cs", "2d", "1/3", "2/3", 0.3211], ["Lu", "1b", 0, 0, 0.5], ["Sb", "2d", "1/3", "2/3", 0.7747], ["O", "6i", 0.172, 0.828, 0.663]], "relaxed_in": "r²SCAN", "starting_structure": "a guess, made by putting other elements into another crystal's structure, and relaxing or resizing it with learned potentials"}, "ground_state": {"method": "r²SCAN", "program": "our DFT code", "energy_above_hull_meV_per_atom": 0, "magnetic_order": "none"}, "notes_on_the_results": {"notes": ["The highest energy at which Cs 5p holds most of the states is −6.88 eV, and the next band begins 2.20 eV above that.", "The rest of the states lies in shells that aren't named, such as most elements' outer s, or in no orbital, as between the atoms. At the conduction-band bottom it is so large that the named shells are a poor description. Most metals' empty p shells aren't projected on, so their neighbours' counts and shares take in part of that weight."]}, "run_times": {"this_property": ["Our DFT code, r²SCAN single point with density of states (12 atoms, 100 k-points, 847-point k-mesh for the density of states): 31 s on 16 vCPUs (Intel Xeon)."]}}